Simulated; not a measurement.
{"property": "the energy of A steps against B steps, from triangular islands", "crystal": "hcp Ru", "terrace": "(0001)", "island_atoms": 6, "series": ["Triangular islands of Ru on Ru(0001), by the island's size", "Triangular islands of 6 atoms on their own metals' close-packed faces, by the metal"], "method": "Plane-wave PAW DFT in VASP 6.6.1, in r²SCAN+rVV10, PBEsol and RPBE, with the dataset Ru (made for PBE), a cutoff of 400 eV and 0.3 eV of first-order Methfessel–Paxton smearing, from which the energies are extrapolated to none. In rVV10, b is 11.95. PBEsol relaxed the atoms, keeping their symmetry, until no force passed 0.015 eV/Å, with rough real-space projectors and 4 k-points in the whole zone. Each method's energy is a single point on that structure, stretched to the method's own bulk lattice, on 9 k-points in PBEsol and as dense a mesh in the others. The runs have no spin. There is no spin–orbit, zero-point or thermal term. No reconstruction was tried, though some real faces and edges have one. Each island lies on a 6×6 slab of 4 layers, whose lower half is held (150 atoms in all). The single points have a dipole correction.", "definitions": "Two equilateral islands of 6 Ru atoms, one layer high and on the crystal's own sites, point opposite ways. One has only A steps, with square microfacets, and the other only B steps, with triangular ones. A positive difference favours B steps. It includes the corners' difference and the islands' interaction with their periodic images, so it only approaches that of long steps. The outline is taken as that of a triangle with the island's area, 10.4 atomic lengths, where an atomic length is the distance between the terrace's nearest neighbours.", "known_errors": "It hasn't been checked against measurements. The slab's thickness and the cell's width weren't varied, so their errors are unknown.", "A_island's_energy_minus_the_B_island's_meV": {"r²SCAN+rVV10": 876, "PBEsol": 792, "RPBE": 767}, "that_for_each_atomic_length_of_outline_meV": {"r²SCAN+rVV10": 84.3, "PBEsol": 76.2, "RPBE": 73.8}, "agreement": "The methods agree on its sign, and their range is 14% of their mean.", "change_in_PBEsol's_difference_on_the_relaxation's_coarser_k_mesh_and_projectors": "+3 meV (0%)", "in_PBEsol": {"atomic_length_ang": 2.687, "A island": {"fall_by_relaxation_eV": 0.93, "mean_bond_within_the_island_ang": 2.616, "mean_height_above_the_clean_terrace_ang": 1.93, "work_function_eV": 4.78, "island's_atoms_ang": ["Ru 2.65 1.53 13.69", "Ru 1.27 -0.74 13.78", "Ru 0.00 -3.06 13.69", "Ru 0.00 1.47 13.78", "Ru -1.27 -0.74 13.78", "Ru -2.65 1.53 13.69"]}, "B island": {"fall_by_relaxation_eV": 1.29, "mean_bond_within_the_island_ang": 2.56, "mean_height_above_the_clean_terrace_ang": 1.98, "work_function_eV": 4.76, "island's_atoms_ang": ["Ru 2.80 1.62 13.75", "Ru 4.11 3.83 13.81", "Ru 5.37 6.07 13.75", "Ru 5.37 1.64 13.81", "Ru 6.64 3.83 13.81", "Ru 7.95 1.62 13.75"]}}, "bulk_lattices_ang": {"r²SCAN+rVV10": {"a": 2.701, "c": 4.253}, "PBEsol": {"a": 2.687, "c": 4.235}, "RPBE": {"a": 2.728, "c": 4.299}}, "run_times": ["r²SCAN+rVV10 fit of a bulk lattice, in VASP (2 atoms): 517 s on 16 vCPUs (AMD EPYC).", "PBEsol fit of a bulk lattice, in VASP (2 atoms): 189 s on 16 vCPUs (AMD EPYC).", "RPBE fit of a bulk lattice, in VASP (2 atoms): 158 s on 16 vCPUs (AMD EPYC).", "PBEsol relaxation of a slab, in VASP (4 atoms): 22 s on 16 vCPUs (AMD EPYC).", "PBEsol relaxation of a slab, in VASP, 2 runs (150 atoms): 2,000 to 2,268 s each on 32 vCPUs (AMD EPYC, Intel Xeon).", "r²SCAN+rVV10 single point of a slab, in VASP, 2 runs (150 atoms): 8,489 to 10,360 s each on 32 vCPUs (AMD EPYC).", "PBEsol single point of a slab, in VASP, 2 runs (150 atoms): 3,518 to 3,758 s each on 32 vCPUs (AMD EPYC).", "RPBE single point of a slab, in VASP, 2 runs (150 atoms): 4,382 to 4,542 s each on 32 vCPUs (AMD EPYC)."]}